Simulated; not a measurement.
{"property": "how strain changes a point defect's energies", "host": "α-quartz", "formula": "SiO2", "defect": "Os on a site of Si", "symbol": "Os_Si", "method": "Plane-wave PAW DFT, in a supercell of 144 sites with one k-point away from Γ, Gaussian smearing of 0.01 eV and no symmetry, at 0 K and without vibrations, dispersion or spin–orbit coupling. Each charge starts from its own lowest site, structure and spin, which a search of many sites, rebonded shapes and random moves had found in r²SCAN and HSE06, without strain. HSE06 relaxed the atoms to 0.005 eV/Å without strain, and to 0.01 at each strain of the series. DD-r²SCAN and r²SCAN each moved the atoms again, without strain. Each method has its own lattice and elastic constants, and its cutoff's middle is 510 eV in HSE06, 570 eV in DD-r²SCAN and 570 eV in r²SCAN. DD-r²SCAN is a dielectric-dependent global hybrid on r²SCAN, whose 41.7% of exact exchange is the inverse of r²SCAN's optical permittivity. G₀W₀ gives only the slope of the host's gap, on r²SCAN's orbitals and lattice and among 4×4×2 k-points, and warned that its gap or screening isn't converged. Each relaxed cell was searched for lower electronic states, with an open shell's net spin held. A strained one starts from the unstrained structure and magnetic order, so another form may come lower under strain. Dipoles come from the stress less the perfect supercell's, averaged over the defect's own symmetry. Charged formation energies have Kumagai and Oba's correction, with r²SCAN's static permittivity and its slope in the strain. Their dipoles take the band edge's own slope, in place of the program's estimated offset.", "known_error": "Against measurements, and as a share of their mean size, HSE06 missed the volumes of 12 dopants in Si, Ge, GaAs and diamond by 20% on average, the pressure shifts of 16 levels in Si, Ge, GaAs and InP by 19%, and the traceless dipoles of 6 defects in Si and diamond by 26%, with every clear sign right. Most of those levels' shifts are largely the band's own. No other host was checked, and so no oxide or nitride.", "definitions": "Strain and stress are positive in tension. The conventional cell's a lies along x and its b in the plane of x and y, and tensors are listed as xx, yy, zz, yz, xz and xy. The elastic dipole is minus the formation energy's slope in the strain, with the atoms' chemical potentials fixed. The relaxation volume is that energy's slope in the pressure, where 1 Å³ is 6.24 meV/GPa. It's the crystal's change of volume at a fixed number of sites. An atom's listed neighbours are only its nearest, and may leave out bonds that are over about a tenth longer. A charged defect's values depend on where its electrons go, and have the Fermi level tied to the valence band's top unless they name the conduction band. Where a strain splits either edge, dipoles and slopes take its mean, while the series takes the highest valence state and the lowest conduction one. Under biaxial strain the crystal is a film on the named plane with a free face, and under uniaxial stress a bar along the named direction with free sides, both by linear elasticity. Slopes are for the printed orientation under each equivalent plane or direction. The series takes at each sign the one that lowers the energy most, as if the defect could turn. Each charge is oriented and turned by itself, so the difference of two charges' printed slopes needn't be a level's. The values hold only for the printed form and its copies under the host's symmetry. Any form on an unlike site or along an unlike bond wasn't strained, though it can lie close in energy and have slopes of the other sign.", "notes": ["In this host relaxation volumes, and the slopes that follow from them, can depend on the supercell's size. In r²SCAN a larger supercell changed 5 of 14 tested states' relaxation volumes in this host by 12 to 26%.", "A charged state's volume from the pressure series' energies is rough in this host. A level that involves a strongly relaxed state can depend on the cell. ", "At the charge 0: Another spin lay close in the search, so the spin is uncertain.", "By the search it can also take the charge -3, -2 and +2, at which it wasn't strained.", "All the methods share a supercell and k-point that needn't have the host's symmetry. Where an unpaired electron has nearly equal orbitals to choose from, that can pick one or turn the dipole."], "host_crystal": {"space_group": "P3_221", "a_b_c_Å": {"HSE06": [4.982, 4.982, 5.467], "DD-r²SCAN": [4.904, 4.904, 5.392], "r²SCAN": [4.919, 4.919, 5.416]}, "volume_per_atom_Å3": {"HSE06": 13.06, "DD-r²SCAN": 12.48, "r²SCAN": 12.61}, "bulk_modulus_GPa": {"HSE06": 32, "DD-r²SCAN": 36, "r²SCAN": 38}, "elastic_constants_in_HSE06_GPa": {"C11": 87, "C12": -3, "C13": 7, "C14": 20, "C24": -20, "C33": 94, "C44": 55, "C56": 20, "C66": 45}, "band_gap_eV": {"HSE06": 7.7, "DD-r²SCAN": 10.63, "r²SCAN": 6.61}, "gap_under_pressure_meV_per_GPa": {"HSE06": 105.0, "DD-r²SCAN": 129.0, "r²SCAN": 93.1, "G₀W₀": 77.2}, "dipole_to_add_per_unit_charge_for_the_conduction_band_in_HSE06_eV": [3.5, 3.5, 3.0, 0.0, 0.0, 0.0]}, "states": [{"charge": 1, "net_spin_μB": 1, "structure_in_HSE06": {"point_group_within_0.04_Å": "1", "in_words": "One Os has 4 O at 1.80 to 1.83 Å, and lies on a site of Si, which in the perfect crystal has 4 neighbours at a mean 1.61 Å. The host's other largest moves are O by 0.47 Å and O by 0.46 Å. The largest moments, in μB, are 0.63 on Os.", "nearest_atoms_Å": ["Os 0.00 0.00 0.00", "O -0.10 1.53 -1.00", "O -0.01 -1.27 -1.28", "O -1.07 -0.62 1.31", "O 1.39 0.69 0.97"]}, "Bader_charges_and_volumes_in_HSE06": "Os +2.30 e and 15.6 Å³; the perfect host's O -1.68 e and 18.2 Å³; the perfect host's Si +3.35 e and 2.7 Å³", "elastic_dipole_eV": {"HSE06": [-1.6, 0.7, 5.0, -0.2, 0.5, 1.7], "DD-r²SCAN": [-1.1, 0.0, 5.1, -0.3, 0.4, 1.0], "r²SCAN": [-0.8, 0.6, 5.8, -0.3, 0.5, 1.2]}, "relaxation_volume_Å3": {"HSE06": 5.6, "DD-r²SCAN": 4.7, "r²SCAN": 6.3}, "relaxation_volume_with_the_Fermi_level_at_the_conduction_band_Å3": {"HSE06": 22.4, "DD-r²SCAN": 25.4, "r²SCAN": 21.2}, "slopes_of_the_formation_energy": {"meV_per_%_of_biaxial_strain": {"(0 0 1)": {"HSE06": 16, "DD-r²SCAN": 19, "r²SCAN": 16}}, "meV_per_%_of_strain_under_uniaxial_stress": {"[1 0 0]": {"HSE06": 19, "DD-r²SCAN": 13, "r²SCAN": 14}, "[1 1 0]": {"HSE06": -12, "DD-r²SCAN": -3, "r²SCAN": -8}, "[0 1 0]": {"HSE06": 16, "DD-r²SCAN": 13, "r²SCAN": 14}}}}, {"charge": 0, "net_spin_μB": 0, "structure_in_HSE06": {"point_group_within_0.1_Å": "1", "in_words": "One Os has 4 O at 1.82 to 1.92 Å, and lies 0.19 Å from a site of Si, which in the perfect crystal has 4 neighbours at a mean 1.61 Å. The host's other largest moves are O by 0.49 Å, O by 0.38 Å, O by 0.38 Å and O by 0.38 Å.", "nearest_atoms_Å": ["Os 0.00 0.00 0.00", "O 0.05 -1.37 -1.20", "O -0.02 1.69 -0.81", "O -0.84 -0.45 1.60", "O 1.54 0.65 0.95"]}, "Bader_charges_and_volumes_in_HSE06": "Os +1.97 e and 16.9 Å³", "elastic_dipole_eV": {"HSE06": [-2.3, 3.3, 4.8, 0.0, -1.1, -0.5], "DD-r²SCAN": [-1.5, 3.1, 4.9, 0.0, -1.6, -1.5], "r²SCAN": [-1.4, 3.3, 5.7, 0.0, -1.0, -0.6]}, "relaxation_volume_Å3": {"HSE06": 8.7, "DD-r²SCAN": 8.8, "r²SCAN": 9.5}, "slopes_of_the_formation_energy": {"meV_per_%_of_biaxial_strain": {"(0 0 1)": {"HSE06": -3, "DD-r²SCAN": -8, "r²SCAN": -6}}, "meV_per_%_of_strain_under_uniaxial_stress": {"[1 0 0]": {"HSE06": 28, "DD-r²SCAN": 23, "r²SCAN": 25}, "[1 1 0]": {"HSE06": -15, "DD-r²SCAN": -7, "r²SCAN": -13}, "[0 1 0]": {"HSE06": -17, "DD-r²SCAN": -26, "r²SCAN": -19}}}}, {"charge": -1, "net_spin_μB": 3, "structure_in_HSE06": {"point_group_within_0.04_Å": "1", "in_words": "One Os has 4 O at 1.94 to 1.95 Å, and lies on a site of Si, which in the perfect crystal has 4 neighbours at a mean 1.61 Å. One O lies between the sites, with 1 Si at 1.60 Å and 1 Os at 1.94 Å. A second has the same distances. A site of O, which in the perfect crystal has 2 neighbours at a mean 1.61 Å, is empty, with 1 Si at 1.57 Å and 1 Os at 1.61 Å from its middle. A site of O, which in the perfect crystal has 2 neighbours at a mean 1.61 Å, is empty, with 1 Si at 1.56 Å and 1 Os at 1.63 Å from its middle. The host's other largest moves are O by 0.59 Å, O by 0.54 Å, O by 0.44 Å and O by 0.37 Å. The largest moments, in μB, are 2.28 on Os, 0.16 on O, 0.16 on O and 0.15 on O.", "nearest_atoms_Å": ["O -0.37 0.66 -1.26", "Os -0.51 -0.75 0.07", "O 0.69 0.10 1.33", "Si 1.87 -0.74 2.00", "Si -1.72 1.27 -1.85", "O -0.87 -2.12 -1.26", "O -1.51 -1.68 1.46", "O -2.57 2.25 -0.86", "O -1.28 2.12 -3.16"]}, "Bader_charges_and_volumes_in_HSE06": "Os +1.62 e and 19.9 Å³; O -1.43 e and 16.7 Å³; O -1.43 e and 16.6 Å³", "elastic_dipole_eV": {"HSE06": [-3.8, 4.3, 9.5, -1.4, 3.6, 7.0], "DD-r²SCAN": [-2.4, 4.4, 10.6, -1.5, 4.1, 5.9], "r²SCAN": [-1.2, 4.6, 10.1, -1.5, 3.9, 5.0]}, "relaxation_volume_Å3": {"HSE06": 14.6, "DD-r²SCAN": 16.6, "r²SCAN": 16.8}, "relaxation_volume_with_the_Fermi_level_at_the_conduction_band_Å3": {"HSE06": -2.2, "DD-r²SCAN": -4.1, "r²SCAN": 1.9}, "slopes_of_the_formation_energy": {"meV_per_%_of_biaxial_strain": {"(0 0 1)": {"HSE06": 9, "DD-r²SCAN": -3, "r²SCAN": -10}}, "meV_per_%_of_strain_under_uniaxial_stress": {"[1 0 0]": {"HSE06": 41, "DD-r²SCAN": 31, "r²SCAN": 24}, "[1 1 0]": {"HSE06": -66, "DD-r²SCAN": -62, "r²SCAN": -57}, "[0 1 0]": {"HSE06": 38, "DD-r²SCAN": 26, "r²SCAN": 21}}}}], "levels": [{"transition": "(+1/0)", "above_the_valence_band_eV": {"HSE06": 3.13, "DD-r²SCAN": 4.6, "r²SCAN": 2.53}, "growth_of_its_distance_from_the_valence_band_meV_per_GPa": {"HSE06": 19, "DD-r²SCAN": 25, "r²SCAN": 20}, "growth_of_its_distance_from_the_conduction_band_meV_per_GPa": {"HSE06": 86, "DD-r²SCAN": 104, "r²SCAN": 73}}, {"transition": "(0/-1)", "above_the_valence_band_eV": {"HSE06": 4.61, "DD-r²SCAN": 5.93, "r²SCAN": 3.76}, "growth_of_its_distance_from_the_valence_band_meV_per_GPa": {"HSE06": 37, "DD-r²SCAN": 48, "r²SCAN": 46}, "growth_of_its_distance_from_the_conduction_band_meV_per_GPa": {"HSE06": 68, "DD-r²SCAN": 81, "r²SCAN": 48}}], "agreement_of_the_methods": "Each of the defect's volumes and slopes has 3 methods. Of the 21 that aren't close to zero, they differ on the sign of 2 (the volume of the charge -1 at the conduction band and the biaxial slope for the charge -1 on (0 0 1)), and their range is a median 29% of the largest size. They agree on the order of the charges' volumes.", "series_in_HSE06": {"hydrostatic_pressure": {"volume_change_%": [-1.5, 0.0, 1.5], "pressure_GPa": [0.52, 0.0, -0.45], "band_gap_eV": [7.754, 7.702, 7.649], "charge_+1": {"change_in_formation_energy_meV": [18, 0, -12], "the_same_at_the_conduction_band_meV": [70, 0, -65], "mean_distance_from_Os_to_its_4_nearest_O_Å": [1.814, 1.814, 1.815]}, "charge_0": {"change_in_formation_energy_meV": [28, 0, -23], "mean_distance_from_Os_to_its_4_nearest_O_Å": [1.87, 1.871, 1.871]}, "charge_-1": {"change_in_formation_energy_meV": [46, 0, -41], "mean_distance_from_Os_to_its_4_nearest_O_Å": [1.942, 1.943, 1.945]}, "(+1/0)_above_the_valence_band_eV": [3.141, 3.132, 3.12], "(0/-1)_above_the_valence_band_eV": [4.629, 4.61, 4.593]}, "biaxial_strain_on_(0 0 1)": {"strain_%": [-2.0, -1.0, 0.0, 1.0, 2.0], "stress_GPa": [-1.82, -0.88, 0.0, 0.78, 1.53], "volume_change_per_unit_strain": 1.85, "band_gap_eV": [7.834, 7.768, 7.702, 7.633, 7.55], "rise_of_the_valence_top_beyond_its_mean_slope_meV": [-1, -1, 0, 4, 21], "charge_+1": {"change_in_formation_energy_meV": [-29, -15, 0, 21, 60], "the_same_at_the_conduction_band_meV": [103, 50, 0, -48, -92], "mean_distance_from_Os_to_its_4_nearest_O_Å": [1.812, 1.813, 1.814, 1.815, 1.816]}, "charge_0": {"change_in_formation_energy_meV": [10, 4, 0, -1, 1], "mean_distance_from_Os_to_its_4_nearest_O_Å": [1.869, 1.869, 1.871, 1.872, 1.873]}, "charge_-1": {"change_in_formation_energy_meV": [2, -4, 0, 15, 38], "mean_distance_from_Os_to_its_4_nearest_O_Å": [1.94, 1.942, 1.943, 1.945, 1.948]}, "(+1/0)_above_the_valence_band_eV": [3.171, 3.151, 3.132, 3.11, 3.073], "(0/-1)_above_the_valence_band_eV": [4.603, 4.602, 4.61, 4.627, 4.647]}, "uniaxial_stress_along_[1 0 0]_unless_another_is_named": {"strain_%": [-1.0, 0.0, 1.0], "stress_GPa": [-0.8, 0.0, 0.8], "volume_change_per_unit_strain": 0.89, "band_gap_eV": [7.733, 7.702, 7.657], "rise_of_the_valence_top_beyond_its_mean_slope_meV": [0, 0, 13], "charge_+1": {"direction": ["[1 0 0]", null, "[1 1 0]"], "change_in_formation_energy_meV": [-20, 0, -3], "the_same_at_the_conduction_band_meV": [11, 0, -48], "mean_distance_from_Os_to_its_4_nearest_O_Å": [1.813, 1.814, 1.814]}, "charge_0": {"direction": ["[1 0 0]", null, "[0 1 0]"], "change_in_formation_energy_meV": [-27, 0, -18], "mean_distance_from_Os_to_its_4_nearest_O_Å": [1.869, 1.871, 1.872]}, "charge_-1": {"direction": ["[1 0 0]", null, "[1 1 0]"], "change_in_formation_energy_meV": [-37, 0, -83], "mean_distance_from_Os_to_its_4_nearest_O_Å": [1.942, 1.943, 1.942]}, "(+1/0)_above_the_valence_band_eV": [3.125, 3.132, 3.117], "(0/-1)_above_the_valence_band_eV": [4.601, 4.61, 4.545]}}, "run_times": ["HSE06 relaxation and search for lower states of the perfect supercell, in the DFT code (144 atoms): 24 s on one H200.", "HSE06 relaxation and search for lower states, in the DFT code, 3 runs (144 atoms): 31 to 62 s each on one H100.", "HSE06 relaxations and searches for lower states under strain of the perfect supercell, in the DFT code, 2 runs (144 atoms): 36 to 37 s each on one H100.", "HSE06 relaxations and searches for lower states under strain of the perfect supercell, in the DFT code, 3 runs (144 atoms): 38 to 68 s each on one H200.", "HSE06 relaxations and searches for lower states under strain, in the DFT code, 3 runs (144 atoms): 148 to 476 s each on one H100.", "DD-r²SCAN relaxation and search for lower states of the perfect supercell, in the DFT code (144 atoms): 47 s on one H200.", "DD-r²SCAN relaxation and search for lower states, in the DFT code, 3 runs (144 atoms): 50 to 118 s each on one H100.", "r²SCAN relaxation and search for lower states of the perfect supercell, in the DFT code (144 atoms): 97 s on 8 vCPUs (AMD EPYC).", "r²SCAN relaxation and search for lower states, in the DFT code, 3 runs (144 atoms): 265 to 533 s each on 8 vCPUs (Intel Xeon)."]}